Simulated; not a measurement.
{"formula": "Fr3BeH5", "space_group": "I4/mcm", "property": "Bader charges", "method": {"name": "r²SCAN, with Bader's analysis of the density", "program": "our DFT code", "known_error": "In our tests on over 100 crystals, our DFT code's and VASP's mean charges of an element differed by 0.01 e in the median, and by about 0.3 e at most, in perchlorates, where our DFT code's match a calculation with all the electrons."}, "notes": ["Sites are numbered by element in the order of the structure's list, and are given only where an element's atoms differ by 0.05 e or more.", "A Bader charge is not an oxidation state: in a salt it's usually smaller, and in an alloy it also counts how the atoms share the space.", "Our own script averages the atoms' charges, and gives any maximum of the density on a bond between two like atoms of a non-metal or metalloid to those atoms.", "The values leave out spin–orbit coupling.", "The remaining notes are on the crystal's structure and ground state.", "Nearly all the compounds of Fr from which the hull is built are copies of like elements' compounds, so a missing competing phase is likelier than usual.", "The gap in r²SCAN is typically 20 to 30% too narrow, by our tests."], "structure": {"cell": {"a": 8.297, "c": 12.052}, "sites": [["Fr", "4a", 0, 0, 0.25], ["Fr", "8h", 0.1764, 0.6764, 0], ["Be", "4b", 0, 0.5, 0.25], ["H", "4c", 0, 0, 0], ["H", "16l", 0.1028, 0.6028, 0.3212]], "relaxed_in": "r²SCAN", "starting_structure": "a guess, made by putting other elements into another crystal's structure, with its cell estimated from like compounds, by learned potentials and a fit to DFT's volumes"}, "values": {"mean_charges_e": {"Fr": 0.79, "Be": 1.61, "H": -0.8}, "charges_of_unlike_sites_e": {"H1": -0.75, "H2": -0.81}, "mean_basin_volumes_Å3": {"Fr": 42.4, "Be": 2.3, "H": 15.6}}, "ground_state": {"method": "r²SCAN", "program": "our DFT code", "energy_above_hull_meV_per_atom": 10, "magnetic_order": "none"}, "run_times": {"this_property": ["Our DFT code, r²SCAN single point with Bader charges (18 atoms, 5×5×5 k-mesh): 23 s on 4 vCPUs (AMD EPYC)."]}}